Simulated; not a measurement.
{"material": "P-42₁m BaTe₃(001) on F-43m BN(100)", "family": "junctions of semiconductors and insulators", "design": {"substrate": "BN F-43m", "film": "BaTe3", "fit": 1}, "method": "One abrupt interface between two stoichiometric slabs in vacuum, at 0 K, with the film strained to the substrate. Indices are on the axes of each space group's standard setting. Each crystal was relaxed beforehand in r²SCAN+rVV10 in VASP. The learned potential PET-MAD ranked its faces and endings, and with D3 chose the arrangement, and but for magnetic metals and some other magnets set the film's thinning and inner displacements and each slab's far face, which DFT holds as they are. r²SCAN+rVV10 in our DFT code (PAW, 480 eV, dipole correction) relaxed up to 6 Å on each side of the interface, and the same atoms of each slab alone, for up to three pairs of endings. The values are those of the pair whose joined cell has the lowest energy in that DFT, once their unlike far faces are allowed for. The joined cells have the same atoms, and what one far face costs more than another is taken from single points of the same method, on slabs as wide as one repeat of the ending, which have those far faces, as the potential relaxed them, under the same top. Band edges are those of the unstrained bulk crystals in HSE06, plus any spin–orbit shift, lined up by the atoms' potentials in each slab's middle, and followed to the interface along any field there. The spin–orbit shifts of BaTe₃ are from r²SCAN in VASP.", "check_against_measurements": {"summary": "The valence offsets were compared with published measurements on 103 pairs, whatever face was measured, and the conduction offsets on 40, many of them derived from measured gaps. They were 0.91 and 0.93 eV off (root mean square). Half of the valence offsets were within 0.38 eV, but 19 missed by over 1 eV, and the worst by 3.9 eV. Sorted afterwards, those with a face that is said to be made neutral by a partly filled plane, or with a warning of a field, did no better than predicting no change, and those with a gap of over 6 eV were about 1.2 eV off. The work and the dipole are unchecked. About a fifth of the library was added after this comparison: most of its magnets, ordered alloys and semimetals, every crystal of over 24 atoms, and those with Pr, Nd or a noble gas.", "properties": {"valence offset": {"bar": "missed, with a mean error in a change of 0.92 eV, against a bar of 0.35 and 1.76 for predicting no change", "least_change_taken_as_resolved": "0.95 eV"}, "conduction offset": {"bar": "missed, with a mean error in a change of 0.70 eV, against a bar of 0.35 and 1.42 for predicting no change", "least_change_taken_as_resolved": "0.95 eV"}}}, "known_limit": "Our DFT code often warns that a k-mesh, which is shifted off Γ, lacks the crystal's symmetry. For 107 bulk crystals with that warning, the HSE06 gaps were within 0.1 eV of VASP's. Its effect on the slabs is untested.", "warnings": ["Nothing tests how far the two crystals would react in time, or whether this interface could be grown. Other faces, endings or oxygen contents can give very different values."], "caution": "Some of these results are doubtful; see the notes after them.", "substrate": {"formula": "BN", "space_group": "F-43m", "lattice_lengths_A": [3.611, 3.611, 3.611], "face": "(100)", "cells_in_the_ending": 2, "outer_planes_before_relaxing": "B, N₂ at 0.9 Å, B₂ at 1.8 Å, N₂ at 2.7 Å", "on_the_relaxed_bare_face": "each element's outermost atom lies at a depth of 0.0 Å for B and 0.4 Å for N", "hse06_gap_eV": 5.79, "r2scan_rvv10_gap_without_spin_orbit_coupling_eV": 4.96, "spin_orbit_coupling_included": false, "bare_ionisation_energy_eV": null, "bare_electron_affinity_eV": null}, "film": {"formula": "BaTe3", "space_group": "P-42_1m", "lattice_lengths_A": [7.971, 7.971, 4.426], "face": "(001)", "cells_in_the_ending": 1, "outer_planes_before_relaxing": "Te₂, Te at 1.7 Å, Ba₂ at 2.2 Å, Te at 2.7 Å (the cut goes through a plane of Te₄, and leaves it partly filled, with Te₂)", "on_the_relaxed_bare_face": "each element's outermost atom lies at a depth of 0.0 Å for Te and 2.0 Å for Ba", "note": "The lattice lengths are the unstrained crystal's, and the bare levels the strained film's.", "hse06_gap_eV": 1.37, "r2scan_rvv10_gap_without_spin_orbit_coupling_eV": 1.07, "spin_orbit_coupling_included": true, "bare_ionisation_energy_eV": 6.1, "bare_electron_affinity_eV": 4.72}, "fit": "1 cell of BaTe₃(001) on 10 of BN(100), in 65.2 Å² and 200 atoms; the film is strained by +1.3% and +1.3% in the plane and −0.7% along its normal", "values": {"valence_offset_eV": null, "conduction_offset_eV": null, "work_of_separation_J_per_m2": null, "shortest_distance_across_A": 2.34, "interface_dipole_eV": null, "alignment": null}, "standard_errors": {}, "definitions": {"valence_offset_eV": "The film's valence edge less the substrate's.", "conduction_offset_eV": "The film's conduction edge less the substrate's.", "work_of_separation_J_per_m2": "The energy to part the interface into two relaxed slabs, with the film still strained.", "shortest_distance_across_A": "The shortest distance between an atom of the substrate and one of the film.", "interface_dipole_eV": "How far joining raises the film's levels against the substrate's, from where a common vacuum level puts them."}, "search": ["BN(100) is made neutral by a partly filled outer plane, and ends, before relaxing and in 2 cells of its face, in B, N₂ at 0.9 Å, B₂ at 1.8 Å, N₂ at 2.7 Å", "BaTe₃ ends, before relaxing and in one cell of its face, in Te₂, Te at 1.7 Å, Ba₂ at 2.2 Å, Te at 2.7 Å (the cut goes through a plane of Te₄, and leaves it partly filled, with Te₂)"], "other_endings": null, "bonding": "shortest distance across 2.34 Å (Te–B, the film's atom first); contacts within 1.17 times their covalent radii and 0.7 Å of both atoms' shortest: Te–B 3.1 per nm² at 2.34 Å", "structure": {"cell_A": [[-2.553, 7.659, 0.0], [-7.659, -2.553, 0.0], [0.0, 0.0, 51.2]], "symbols": "B N N B B N N B B N N B B N N B B N N B B N N B B N N B B N N B B N N B B N N B B N N B B N N B B N N B B N N B B N N B B N N B B N N B B N N B B N N B B N N B B N N B B N N B B N N B B N N B B N N B B N N B B N N B B N N B B N N B B N N B B N N B B N N B B N N B B N N B B N N B B N N B B N N B B N N B B N N B B N N B Te Te Te Ba Ba Te Te Te Te Te Te Ba Ba Te Te Te Te Te Te Ba Ba Te Te Te Te Te Te Ba Ba Te Te Te Te Te Te Ba Ba Te Te Te", "substrate_atoms": 160, "positions_from_the_learned_potential_A": [[-5.11, 0.0, 6.82], [-5.11, 3.84, 7.2], [-5.11, 1.27, 7.21], [-6.38, 3.83, 8.11], [-6.38, 1.28, 8.11], [-6.37, 2.55, 9.02], [-3.84, 2.55, 9.02], [-5.11, 0.0, 9.93], [-5.11, 2.55, 9.93], [-5.11, 3.83, 10.82], [-5.11, 1.28, 10.82], [-6.38, 3.83, 11.72], [-6.38, 1.28, 11.72], [-6.38, 2.55, 12.62], [-3.83, 2.55, 12.62], [-5.11, 0.0, 13.52], [-5.11, 2.55, 13.52], [-5.11, 3.83, 14.43], [-5.11, 1.28, 14.43], [-3.83, 1.28, 15.33], [-6.38, 1.28, 15.33], [-6.38, 2.55, 16.23], [-3.83, 2.55, 16.23], [-5.11, 0.0, 17.13], [-5.11, 2.56, 17.14], [-5.11, 3.84, 18.02], [-5.11, 1.26, 18.02], [-3.84, 1.3, 18.95], [-6.36, 1.31, 18.97], [-6.33, 2.56, 19.83], [-3.86, 2.55, 19.78], [-5.09, 2.61, 20.46], [-7.66, 2.55, 6.82], [-5.11, -1.27, 7.2], [-7.66, 3.82, 7.21], [-6.38, -1.28, 8.11], [-8.93, 3.83, 8.11], [-8.92, 5.11, 9.02], [-6.4, 5.11, 9.02], [-7.66, 2.55, 9.93], [-7.66, 5.11, 9.93], [-5.11, -1.28, 10.82], [-7.66, 3.83, 10.82], [-6.38, -1.28, 11.72], [-8.94, 3.83, 11.72], [-8.94, 5.11, 12.62], [-6.38, 5.11, 12.62], [-7.66, 2.55, 13.52], [-7.66, 5.11, 13.52], [-5.11, -1.28, 14.43], [-7.66, 3.83, 14.43], [-6.38, 3.83, 15.33], [-8.94, 3.83, 15.33], [-8.94, 5.11, 16.23], [-6.38, 5.11, 16.23], [-7.66, 2.56, 17.13], [-7.65, 5.11, 17.14], [-5.11, -1.26, 18.02], [-7.66, 3.82, 18.02], [-6.38, 3.83, 18.98], [-8.92, 3.86, 18.94], [-8.9, 5.11, 19.78], [-6.43, 5.1, 19.83], [-7.67, 5.05, 20.46], [-0.0, 0.0, 6.82], [-7.66, 1.29, 7.2], [-7.66, -1.28, 7.21], [-1.28, 3.83, 8.11], [-1.28, 1.28, 8.11], [-1.26, 2.55, 9.02], [-6.4, -0.0, 9.02], [-10.21, 5.11, 9.93], [-7.66, 0.0, 9.93], [-7.66, 1.28, 10.82], [-7.66, -1.28, 10.82], [-1.28, 3.83, 11.72], [-1.28, 1.28, 11.72], [-1.28, 2.55, 12.62], [-6.38, 0.0, 12.62], [-7.66, -2.55, 13.52], [-7.66, 0.0, 13.52], [-7.66, 1.28, 14.43], [-7.66, -1.28, 14.43], [-6.38, -1.28, 15.33], [-1.28, 1.28, 15.33], [-1.28, 2.55, 16.23], [-6.38, 0.0, 16.23], [-2.55, 7.66, 17.13], [-7.66, 0.0, 17.13], [-7.65, 1.29, 18.03], [-7.66, -1.29, 18.02], [-6.37, -1.3, 18.95], [-1.27, 1.28, 18.93], [-1.25, 2.55, 19.83], [-6.38, -0.0, 19.85], [-7.65, 0.0, 20.23], [-2.56, 2.55, 6.82], [-2.55, 6.39, 7.2], [-2.55, 3.82, 7.21], [-3.83, 6.38, 8.11], [-3.83, 3.83, 8.11], [-3.82, 5.11, 9.02], [-8.95, 2.55, 9.02], [-2.55, 2.55, 9.93], [-2.55, 5.11, 9.93], [-2.55, 6.38, 10.82], [-2.55, 3.83, 10.82], [-3.83, 6.38, 11.72], [-3.83, 3.83, 11.72], [-3.83, 5.11, 12.62], [-8.94, 2.55, 12.62], [-2.55, 2.55, 13.52], [-2.55, 5.11, 13.52], [-2.55, 6.38, 14.43], [-2.55, 3.83, 14.43], [-1.28, 3.83, 15.33], [-3.83, 3.83, 15.33], [-3.83, 5.11, 16.23], [-8.94, 2.55, 16.23], [-2.55, 2.55, 17.13], [-2.55, 5.11, 17.13], [-2.56, 6.39, 18.02], [-2.55, 3.82, 18.02], [-8.93, 1.28, 18.93], [-3.84, 3.8, 18.94], [-3.81, 5.1, 19.82], [-8.95, 2.56, 19.83], [-2.55, 5.11, 20.23], [-5.11, 5.11, 6.82], [-2.55, 1.29, 7.2], [-5.11, 6.38, 7.21], [-3.83, 1.28, 8.11], [-3.83, -1.28, 8.11], [-3.82, -0.0, 9.02], [-1.29, -0.0, 9.02], [-5.11, 5.11, 9.93], [-2.55, 0.0, 9.93], [-2.55, 1.28, 10.82], [-5.11, 6.38, 10.82], [-3.83, 1.28, 11.72], [-3.83, -1.28, 11.72], [-3.83, 0.0, 12.62], [-1.28, 0.0, 12.62], [-5.11, 5.11, 13.52], [-2.55, 0.0, 13.52], [-2.55, 1.28, 14.43], [-5.11, 6.38, 14.43], [-3.83, 6.38, 15.33], [-3.83, -1.28, 15.33], [-3.83, 0.0, 16.23], [-1.28, 0.0, 16.23], [-5.11, 5.1, 17.13], [-2.56, -0.0, 17.14], [-2.55, 1.28, 18.02], [-5.11, 6.37, 18.03], [-3.83, 6.38, 18.93], [-6.4, 6.34, 18.97], [-3.83, -0.0, 19.85], [-1.29, -0.0, 19.84], [-2.56, -0.01, 20.23], [-7.93, 0.77, 44.37], [-2.28, -0.71, 44.38], [-1.28, 1.31, 42.73], [-2.55, 5.16, 42.32], [-5.11, 0.05, 42.33], [-6.38, 3.88, 41.55], [-8.51, 4.94, 40.07], [-4.25, 2.81, 40.08], [-7.88, 0.86, 40.03], [-4.87, 6.88, 40.02], [-1.27, 1.31, 38.42], [-2.55, 5.14, 37.88], [-5.1, 0.04, 37.88], [-6.38, 3.86, 37.34], [-8.42, 4.88, 35.7], [-4.33, 2.85, 35.7], [-7.91, 0.8, 35.67], [-2.28, -0.73, 35.67], [-1.27, 1.31, 34.02], [-2.55, 5.14, 33.49], [-5.1, 0.04, 33.49], [-6.38, 3.86, 32.95], [-8.42, 4.88, 31.3], [-4.33, 2.85, 31.3], [-7.91, 0.8, 31.28], [-2.28, -0.73, 31.27], [-1.27, 1.31, 29.63], [-2.55, 5.14, 29.09], [-5.1, 0.04, 29.09], [-6.38, 3.86, 28.55], [-8.49, 4.94, 26.9], [-4.25, 2.83, 26.91], [-7.83, 0.98, 26.98], [-4.86, 6.88, 26.67], [-1.19, 1.47, 25.36], [-2.45, 5.07, 24.71], [-5.21, 0.07, 24.76], [-6.4, 3.81, 24.49], [-8.3, 4.88, 22.65], [-4.46, 2.85, 22.64]], "relaxed_positions_A": [[-5.11, 0.0, 6.82], [-5.11, 3.84, 7.2], [-5.11, 1.27, 7.21], [-6.38, 3.83, 8.11], [-6.38, 1.28, 8.11], [-6.37, 2.55, 9.02], [-3.84, 2.55, 9.02], [-5.11, 0.0, 9.93], [-5.11, 2.55, 9.93], [-5.11, 3.83, 10.82], [-5.11, 1.28, 10.82], [-6.38, 3.83, 11.72], [-6.38, 1.28, 11.72], [-6.38, 2.55, 12.62], [-3.83, 2.55, 12.62], [-5.11, 0.0, 13.52], [-5.11, 2.55, 13.52], [-5.11, 3.83, 14.43], [-5.11, 1.28, 14.43], [-3.83, 1.28, 15.33], [-6.38, 1.28, 15.33], [-6.38, 2.55, 16.23], [-3.83, 2.55, 16.23], [-5.11, 0.0, 17.13], [-5.11, 2.55, 17.14], [-5.11, 3.84, 18.03], [-5.11, 1.26, 18.03], [-3.84, 1.29, 18.94], [-6.37, 1.31, 18.96], [-6.34, 2.56, 19.85], [-3.88, 2.55, 19.81], [-5.11, 2.61, 20.46], [-7.66, 2.55, 6.82], [-5.11, -1.27, 7.2], [-7.66, 3.82, 7.21], [-6.38, -1.28, 8.11], [-8.93, 3.83, 8.11], [-8.92, 5.11, 9.02], [-6.4, 5.11, 9.02], [-7.66, 2.55, 9.93], [-7.66, 5.11, 9.93], [-5.11, -1.28, 10.82], [-7.66, 3.83, 10.82], [-6.38, -1.28, 11.72], [-8.94, 3.83, 11.72], [-8.94, 5.11, 12.62], [-6.38, 5.11, 12.62], [-7.66, 2.55, 13.52], [-7.66, 5.11, 13.52], [-5.11, -1.28, 14.43], [-7.66, 3.83, 14.43], [-6.38, 3.83, 15.33], [-8.94, 3.83, 15.33], [-8.94, 5.11, 16.23], [-6.38, 5.11, 16.23], [-7.66, 2.55, 17.13], [-7.66, 5.1, 17.14], [-5.11, -1.26, 18.03], [-7.66, 3.81, 18.03], [-6.38, 3.83, 18.96], [-8.93, 3.85, 18.94], [-8.88, 5.12, 19.81], [-6.43, 5.11, 19.85], [-7.66, 5.06, 20.47], [-0.0, 0.0, 6.82], [-7.66, 1.29, 7.2], [-7.66, -1.28, 7.21], [-1.28, 3.83, 8.11], [-1.28, 1.28, 8.11], [-1.26, 2.55, 9.02], [-6.4, -0.0, 9.02], [-10.21, 5.11, 9.93], [-7.66, 0.0, 9.93], [-7.66, 1.28, 10.82], [-7.66, -1.28, 10.82], [-1.28, 3.83, 11.72], [-1.28, 1.28, 11.72], [-1.28, 2.55, 12.62], [-6.38, 0.0, 12.62], [-7.66, -2.55, 13.52], [-7.66, 0.0, 13.52], [-7.66, 1.28, 14.43], [-7.66, -1.28, 14.43], [-6.38, -1.28, 15.33], [-1.28, 1.28, 15.33], [-1.28, 2.55, 16.23], [-6.38, 0.0, 16.23], [-2.55, 7.66, 17.13], [-7.66, 0.01, 17.14], [-7.66, 1.29, 18.04], [-7.66, -1.29, 18.03], [-6.37, -1.29, 18.95], [-1.27, 1.28, 18.94], [-1.27, 2.56, 19.85], [-6.39, 0.01, 19.86], [-7.66, 0.01, 20.25], [-2.56, 2.55, 6.82], [-2.55, 6.39, 7.2], [-2.55, 3.82, 7.21], [-3.83, 6.38, 8.11], [-3.83, 3.83, 8.11], [-3.82, 5.11, 9.02], [-8.95, 2.55, 9.02], [-2.55, 2.55, 9.93], [-2.55, 5.11, 9.93], [-2.55, 6.38, 10.82], [-2.55, 3.83, 10.82], [-3.83, 6.38, 11.72], [-3.83, 3.83, 11.72], [-3.83, 5.11, 12.62], [-8.94, 2.55, 12.62], [-2.55, 2.55, 13.52], [-2.55, 5.11, 13.52], [-2.55, 6.38, 14.43], [-2.55, 3.83, 14.43], [-1.28, 3.83, 15.33], [-3.83, 3.83, 15.33], [-3.83, 5.11, 16.23], [-8.94, 2.55, 16.23], [-2.55, 2.55, 17.13], [-2.55, 5.11, 17.13], [-2.55, 6.4, 18.04], [-2.55, 3.81, 18.03], [-8.94, 1.28, 18.94], [-3.84, 3.81, 18.94], [-3.81, 5.11, 19.85], [-8.95, 2.56, 19.85], [-2.55, 5.11, 20.26], [-5.11, 5.11, 6.82], [-2.55, 1.29, 7.2], [-5.11, 6.38, 7.21], [-3.83, 1.28, 8.11], [-3.83, -1.28, 8.11], [-3.82, -0.0, 9.02], [-1.29, -0.0, 9.02], [-5.11, 5.11, 9.93], [-2.55, 0.0, 9.93], [-2.55, 1.28, 10.82], [-5.11, 6.38, 10.82], [-3.83, 1.28, 11.72], [-3.83, -1.28, 11.72], [-3.83, 0.0, 12.62], [-1.28, 0.0, 12.62], [-5.11, 5.11, 13.52], [-2.55, 0.0, 13.52], [-2.55, 1.28, 14.43], [-5.11, 6.38, 14.43], [-3.83, 6.38, 15.33], [-3.83, -1.28, 15.33], [-3.83, 0.0, 16.23], [-1.28, 0.0, 16.23], [-5.11, 5.1, 17.13], [-2.56, -0.0, 17.14], [-2.55, 1.28, 18.04], [-5.11, 6.37, 18.04], [-3.83, 6.38, 18.94], [-6.4, 6.36, 18.96], [-3.82, 0.0, 19.86], [-1.29, 0.0, 19.85], [-2.56, 0.0, 20.25], [-7.91, 0.81, 44.44], [-2.26, -0.67, 44.45], [-1.26, 1.34, 42.8], [-2.53, 5.19, 42.39], [-5.08, 0.08, 42.4], [-6.36, 3.91, 41.62], [-8.48, 4.97, 40.14], [-4.23, 2.84, 40.15], [-7.86, 0.89, 40.1], [-4.85, 6.91, 40.09], [-1.24, 1.35, 38.49], [-2.52, 5.18, 37.95], [-5.07, 0.07, 37.95], [-6.36, 3.9, 37.41], [-8.4, 4.91, 35.77], [-4.31, 2.89, 35.77], [-7.89, 0.84, 35.74], [-2.26, -0.7, 35.74], [-1.24, 1.35, 34.09], [-2.52, 5.18, 33.56], [-5.07, 0.07, 33.56], [-6.36, 3.9, 33.02], [-8.4, 4.91, 31.37], [-4.31, 2.89, 31.37], [-7.89, 0.84, 31.35], [-2.26, -0.7, 31.34], [-1.24, 1.35, 29.7], [-2.52, 5.18, 29.16], [-5.07, 0.07, 29.16], [-6.36, 3.9, 28.62], [-8.45, 4.93, 27.01], [-4.28, 2.84, 27.01], [-7.85, 0.91, 26.91], [-4.86, 6.88, 26.85], [-1.24, 1.37, 25.35], [-2.54, 5.11, 24.73], [-5.12, 0.03, 24.72], [-6.37, 3.86, 24.49], [-8.33, 4.82, 22.7], [-4.43, 2.87, 22.69]], "largest_force_eV_per_A": 0.211}, "notes_on_the_results": {"warnings": ["BN's bare levels, and so the dipole, are those of its partly filled plane, and may be far from a real surface's. So may the line-up, where the crystals hardly bond.", "BaTe₃'s bare levels, and so the dipole, are those of its partly filled plane, and may be far from a real surface's. So may the line-up, where the crystals hardly bond.", "The joined cell has next to no gap in r²SCAN, so the offsets depend on how the states there are filled.", "The comparison with measurements ranked the pairs of endings by their works of separation less the learned potential's costs of cutting their faces, and wasn't repeated with this ranking."], "why_null": "Values of bare_ionisation_energy_eV, bare_electron_affinity_eV, valence_offset_eV, conduction_offset_eV, work_of_separation_J_per_m2, interface_dipole_eV, alignment and other_endings that aren't known to be sound are left out."}, "run_times": ["structure search with the learned potential PET-MAD and D3 (200 atoms): 837 s on 16 vCPUs (AMD EPYC).", "r²SCAN+rVV10 potentials and edges of a bulk crystal in our DFT code, 2 runs (2 to 8 atoms): 5 to 6 s each on 16 vCPUs (AMD EPYC).", "HSE06 band edges of a bulk crystal in our DFT code, 2 runs (2 to 8 atoms): 6 to 32 s each on 16 vCPUs (AMD EPYC, Intel Xeon).", "r²SCAN+rVV10 relaxation of a slab in our DFT code, 6 runs (40 to 200 atoms): 54 to 1,008 s each on 16 vCPUs (AMD EPYC).", "r²SCAN+rVV10 single point of a slab in our DFT code, 5 runs (40 to 200 atoms): 65 to 957 s each on 16 vCPUs (AMD EPYC, Intel Xeon).", "r²SCAN+rVV10 single points of two or three slabs that differ in their far faces, for the ranking, in our DFT code (32 to 36 atoms): 27 s on 16 vCPUs (Intel Xeon).", "HSE06 band edges of BN, at listed points and over the zone, in our DFT code (2 atoms): 7 s on 16 vCPUs (AMD EPYC).", "HSE06 band edges of BaTe₃, at listed points and over the zone, in our DFT code (8 atoms): 19 s on 16 vCPUs (AMD EPYC)."]}